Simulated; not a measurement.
{"material": "P2₁2₁2 Pd₇Se₄(010) on Pa-3 MgTe₂(100)", "family": "metals on semiconductors and insulators", "design": {"substrate": "MgTe2", "film": "Pd7Se4", "fit": 1}, "method": "One abrupt interface between two stoichiometric slabs in vacuum, at 0 K, with the film strained to the substrate. Indices are on the axes of each space group's standard setting. Each crystal was relaxed beforehand in r²SCAN+rVV10 in VASP. The learned potential PET-MAD ranked its faces and endings, and with D3 chose the arrangement, and but for magnetic metals and some other magnets set the film's thinning and inner displacements and each slab's far face, which DFT holds as they are. r²SCAN+rVV10 in our DFT code (PAW, 480 eV, dipole correction) relaxed up to 6 Å on each side of the interface, and the same atoms of each slab alone, for up to three pairs of endings. The values are those of the pair with the highest work of separation less the cost of its two cuts, which is the potential's less what the bare slabs gain in DFT. That pair's bare film is then compared, by its shape, with a table, made once beforehand, of the substrates that this library's calculations relaxed for the same cut of its face. Here the most like of them lies clearly above the lowest in a cell that tiles this one, of those with no more paired anions. So the film is also started from that lowest slab, strained to fit, and relaxed and run in the same way as the search's. It ends 0.38 J/m² lower, so the work of separation, the film's bare levels and the dipole are that film's. Band edges are those of the unstrained bulk crystals in HSE06, plus any spin–orbit shift, lined up by the atoms' potentials in each slab's middle, and followed to the interface along any field there. The spin–orbit shifts of MgTe₂ are from r²SCAN in VASP.", "check_against_measurements": {"summary": "The barriers were compared with published measurements on 249 pairs, whatever face was measured and with a pair's two barriers related by its measured gap, and were 0.45 eV off for electrons and 0.53 for holes (root mean square), with the largest misses on wide gaps. Their differences between two substrates under one metal beat predicting none, though for electrons only narrowly without the gaps of over 5 eV, but those between two metals on one substrate didn't: they were 0.44 eV off against 0.38, though 70% of those measured at 0.2 eV or more had the right sign. The works were compared with those of 62 pairs, mostly from liquid drops on ceramics or glass and then raised by 28% (the median by which the solid metals' calculated surface energies exceed their liquids' measured surface tensions), and were 0.76 J/m² too high on average, most of all on nitrides, SiC and diamond, and their differences were worse than predicting none (1.04 against 0.54 J/m²). The dipole is unchecked. Where two metals' barriers were calculated to differ by 0.65 eV or more, the measured difference was typically a third of that, so a ranking of metals is the calculation's, and may not hold in real contacts. The 25 electron barriers that were calculated at 0.6 eV or less, with 1.5 eV or more for holes, were 0.5 eV too low on average. About a fifth of the library was added after this comparison: most of its magnets, ordered alloys and semimetals, every crystal of over 24 atoms, and those with Pr, Nd or a noble gas. Eleven electron barriers with those metals, seven of them Cr's, were then 0.77 eV off, or 0.43 without Cr on BN, which was 2.2 eV too low. Three more were stopped unfinished.", "properties": {"electron barrier": {"bar": "missed, with an error in a change of substrate of 0.63 eV, against a bar of 0.40 and 1.31 for predicting no change", "least_change_taken_as_resolved": "0.65 eV"}, "hole barrier": {"bar": "missed, with an error in a change of substrate of 0.80 eV, against a bar of 0.40 and 1.71 for predicting no change", "least_change_taken_as_resolved": "0.8 eV"}}, "failed": {"a barrier's change between two metals on one substrate": "an error of 0.44 eV, against a bar of 0.40 and 0.38 for predicting no change", "work of separation": "an error in a change of 1.04 J/m², against a bar of 0.45 and 0.54 for predicting no change"}}, "known_limit": "Against measurements of liquid metals on crystals with a gap, this method's works of separation did worse than predicting no change. They are those of ideal, clean faces, and can be many times the measured ones, above all on diamond, SiC and nitrides.", "warnings": ["Nothing tests how far the two crystals would react in time, or whether this interface could be grown. Other faces, endings or oxygen contents can give very different values."], "caution": "Some of these results are doubtful; see the notes after them.", "substrate": {"formula": "MgTe2", "space_group": "Pa-3", "lattice_lengths_A": [7.043, 7.043, 7.043], "face": "(100)", "cells_in_the_ending": 1, "outer_planes_before_relaxing": "Te₂, Mg₂ at 0.8 Å, Te₂ at 1.6 Å", "on_the_relaxed_bare_face": "each element's outermost atom lies at a depth of 0.0 Å for Te and 1.1 Å for Mg", "hse06_gap_eV": 1.74, "r2scan_rvv10_gap_without_spin_orbit_coupling_eV": 1.33, "spin_orbit_coupling_included": true, "bare_ionisation_energy_eV": 5.52, "bare_electron_affinity_eV": 3.77}, "film": {"formula": "Pd7Se4", "space_group": "P2_12_12", "lattice_lengths_A": [6.988, 10.298, 5.315], "face": "(010)", "cells_in_the_ending": 1, "outer_planes_before_relaxing": "Pd, Pd at 0.5 Å, PdSe₂ at 1.4 Å, Pd at 2.2 Å", "on_the_relaxed_bare_face": "each element's outermost atom lies at a depth of 0.0 Å for Se and 0.4 Å for Pd", "note": "The lattice lengths are the unstrained crystal's, and the bare levels the strained film's.", "bare_work_function_eV": 5.12}, "fit": "4 cells of Pd₇Se₄(010) on 3 of MgTe₂(100), with [100] along [010], in 148.8 Å² and 258 atoms; the film is strained by +0.8% and −0.6% in the plane and +0.2% along its normal", "values": {"electron_barrier_eV": 0.87, "hole_barrier_eV": 0.87, "work_of_separation_J_per_m2": 0.9, "shortest_distance_across_A": 2.53, "interface_dipole_eV": 0.48}, "standard_errors": {}, "definitions": {"electron_barrier_eV": "The substrate's conduction edge less the Fermi level.", "hole_barrier_eV": "The Fermi level less the substrate's valence edge.", "work_of_separation_J_per_m2": "The energy to part the interface into two relaxed slabs, with the film still strained.", "shortest_distance_across_A": "The shortest distance between an atom of the substrate and one of the film.", "interface_dipole_eV": "How far joining raises the film's levels against the substrate's, from where a common vacuum level puts them."}, "search": ["the learned potential PET-MAD, with D3's dispersion, relaxed 32 placings of 2 pairs of endings, and has a work of separation of 1.30 J/m² for this one, against its own bare slabs", "MgTe₂ ends, before relaxing and in one cell of its face, in Te₂, Mg₂ at 0.8 Å, Te₂ at 1.6 Å", "Pd₇Se₄ ends, before relaxing and in one cell of its face, in Pd, Pd at 0.5 Å, PdSe₂ at 1.4 Å, Pd at 2.2 Å", "Pd₇Se₄ is chiral, and the search may have laid it in either hand"], "other_endings": ["with Pd₇Se₄ ending in PdSe, PdSe at 0.6 Å, Pd at 1.5 Å, Pd at 2.0 Å, the search's own cells rank 0.45 J/m² behind in the same DFT, and that pair was taken no further"], "bonding": "shortest distance across 2.53 Å (Pd–Te, the film's atom first); contacts within 1.17 times their covalent radii and 0.7 Å of both atoms' shortest: Pd–Te 12.1 per nm² at 2.53–3.24 Å, Pd–Mg 5.4 per nm² at 2.58–3.14 Å", "structure": {"cell_A": [[7.043, 0.0, 0.0], [0.0, 21.129, 0.0], [0.0, 0.0, 51.84]], "symbols": "Te Te Mg Mg Te Te Te Te Mg Mg Te Te Te Te Mg Mg Te Te Te Te Mg Mg Te Te Te Te Mg Mg Te Te Te Te Mg Mg Te Te Te Te Mg Mg Te Te Te Te Mg Mg Te Te Te Te Mg Mg Te Te Te Te Mg Mg Te Te Te Te Mg Mg Te Te Te Te Mg Mg Te Te Te Te Mg Mg Te Te Te Te Mg Mg Te Te Te Te Mg Mg Te Te Te Te Mg Mg Te Te Te Te Mg Mg Te Te Te Te Mg Mg Te Te Te Te Mg Mg Te Te Te Te Mg Mg Te Te Te Te Mg Mg Te Te Se Pd Pd Se Pd Pd Pd Se Se Pd Pd Se Pd Pd Se Pd Pd Pd Se Se Pd Pd Se Pd Pd Se Pd Pd Pd Se Se Pd Pd Se Pd Pd Se Pd Pd Pd Se Se Pd Pd Se Pd Pd Se Pd Pd Pd Se Se Pd Pd Se Pd Pd Se Pd Pd Pd Se Se Pd Pd Se Pd Pd Se Pd Pd Pd Se Se Pd Pd Se Pd Pd Se Pd Pd Pd Se Se Pd Pd Se Pd Pd Se Pd Pd Pd Se Se Pd Pd Se Pd Pd Se Pd Pd Pd Se Se Pd Pd Se Pd Pd Se Pd Pd Pd Se Se Pd Pd Se Pd Pd Se Pd Pd Pd Se Se Pd Pd", "substrate_atoms": 126, "positions_from_the_learned_potential_A": [[4.35, 6.11, 6.69], [6.22, 2.59, 6.69], [6.91, 21.1, 7.77], [3.66, 3.49, 7.77], [2.73, 0.72, 8.22], [0.8, 4.24, 8.22], [4.34, 4.35, 10.35], [6.22, 0.83, 10.36], [0.04, 3.55, 11.04], [3.48, 0.03, 11.04], [2.72, 2.72, 11.88], [0.8, 6.25, 11.88], [4.32, 6.25, 13.81], [6.25, 2.72, 13.81], [0.0, 0.0, 14.6], [3.52, 3.52, 14.6], [2.72, 0.8, 15.4], [0.8, 4.32, 15.4], [4.32, 4.32, 17.33], [6.25, 0.8, 17.33], [0.0, 3.52, 18.12], [3.52, 0.0, 18.12], [2.72, 2.72, 18.92], [0.8, 6.25, 18.92], [4.32, 6.25, 20.85], [6.25, 2.72, 20.85], [0.0, 0.0, 21.65], [3.52, 3.52, 21.65], [2.72, 0.8, 22.44], [0.8, 4.32, 22.44], [4.32, 4.32, 24.37], [6.25, 0.8, 24.37], [7.03, 3.49, 25.13], [3.56, 21.12, 25.22], [2.69, 2.73, 25.97], [0.79, 6.21, 25.95], [4.28, 6.26, 27.94], [5.98, 2.7, 27.87], [6.95, 20.95, 28.6], [3.43, 3.68, 28.67], [2.17, 1.28, 29.49], [0.55, 4.52, 29.36], [4.35, 13.15, 6.69], [6.22, 9.63, 6.69], [6.91, 7.02, 7.77], [3.66, 10.53, 7.77], [2.73, 7.76, 8.22], [0.8, 11.29, 8.22], [4.34, 11.39, 10.35], [6.22, 7.88, 10.36], [0.04, 10.59, 11.04], [3.48, 7.07, 11.04], [2.72, 9.77, 11.88], [0.8, 13.29, 11.88], [4.32, 13.29, 13.81], [6.25, 9.77, 13.81], [0.0, 7.04, 14.6], [3.52, 10.56, 14.6], [2.72, 7.84, 15.4], [0.8, 11.36, 15.4], [4.32, 11.36, 17.33], [6.25, 7.84, 17.33], [0.0, 10.56, 18.12], [3.52, 7.04, 18.12], [2.72, 9.77, 18.92], [0.8, 13.29, 18.92], [4.32, 13.29, 20.85], [6.25, 9.77, 20.85], [0.0, 7.04, 21.65], [3.52, 10.56, 21.65], [2.72, 7.84, 22.44], [0.8, 11.36, 22.44], [4.32, 11.36, 24.37], [6.25, 7.84, 24.37], [7.0, 10.58, 25.16], [3.53, 7.03, 25.13], [2.67, 9.72, 25.88], [0.81, 13.26, 25.94], [4.34, 13.25, 27.69], [6.3, 9.95, 27.97], [7.0, 7.35, 28.37], [3.65, 10.42, 28.43], [2.55, 7.7, 29.62], [1.5, 11.76, 29.62], [4.35, 20.19, 6.69], [6.22, 16.68, 6.69], [6.91, 14.06, 7.77], [3.66, 17.57, 7.77], [2.73, 14.8, 8.22], [0.8, 18.33, 8.22], [4.34, 18.44, 10.35], [6.22, 14.92, 10.36], [0.04, 17.64, 11.04], [3.48, 14.12, 11.04], [2.72, 16.81, 11.88], [0.8, 20.33, 11.88], [4.32, 20.33, 13.81], [6.25, 16.81, 13.81], [0.0, 14.09, 14.6], [3.52, 17.61, 14.6], [2.72, 14.88, 15.4], [0.8, 18.41, 15.4], [4.32, 18.41, 17.33], [6.25, 14.88, 17.33], [0.0, 17.61, 18.12], [3.52, 14.09, 18.12], [2.72, 16.81, 18.92], [0.8, 20.33, 18.92], [4.32, 20.33, 20.85], [6.25, 16.81, 20.85], [0.0, 14.09, 21.65], [3.52, 17.61, 21.65], [2.72, 14.88, 22.44], [0.8, 18.41, 22.44], [4.32, 18.41, 24.37], [6.25, 14.88, 24.37], [0.02, 17.61, 25.14], [3.5, 14.15, 25.1], [2.76, 16.85, 26.02], [0.83, 20.32, 25.94], [4.37, 20.28, 28.07], [6.41, 16.58, 27.94], [6.94, 13.92, 28.67], [3.85, 17.64, 28.75], [2.69, 15.02, 29.0], [1.07, 18.4, 29.58], [4.01, 4.75, 45.15], [5.83, 3.16, 44.81], [2.34, 3.18, 44.41], [0.55, 1.52, 44.55], [4.29, 1.29, 43.59], [6.58, 5.1, 43.1], [1.7, 1.49, 42.22], [1.69, 4.13, 42.23], [5.24, 3.15, 42.28], [3.9, 5.01, 41.38], [6.15, 1.4, 40.88], [2.95, 1.51, 39.99], [1.13, 3.16, 39.91], [4.62, 3.2, 39.43], [6.47, 4.84, 39.37], [2.64, 4.99, 38.45], [0.38, 1.3, 37.95], [5.24, 4.87, 37.09], [5.25, 2.26, 37.1], [1.72, 3.17, 37.12], [3.06, 1.34, 36.23], [0.79, 4.96, 35.77], [4.05, 4.92, 34.79], [5.8, 3.16, 34.83], [2.36, 3.19, 34.37], [0.42, 1.49, 34.23], [4.32, 1.41, 33.2], [6.48, 4.93, 32.9], [1.78, 1.5, 32.12], [1.77, 4.11, 32.19], [5.09, 3.2, 31.75], [3.71, 5.11, 31.01], [6.81, 2.02, 30.37], [4.01, 20.6, 45.15], [5.83, 19.01, 44.81], [2.34, 19.03, 44.41], [0.55, 17.36, 44.55], [4.29, 17.14, 43.59], [6.58, 20.94, 43.1], [1.7, 17.33, 42.22], [1.69, 19.97, 42.23], [5.24, 19.0, 42.28], [3.9, 20.85, 41.38], [6.15, 17.25, 40.88], [2.95, 17.36, 39.99], [1.13, 19.01, 39.91], [4.62, 19.05, 39.43], [6.47, 20.68, 39.37], [2.64, 20.83, 38.45], [0.38, 17.15, 37.95], [5.24, 20.72, 37.09], [5.25, 18.11, 37.1], [1.72, 19.02, 37.12], [3.06, 17.18, 36.23], [0.81, 20.8, 35.77], [3.99, 20.72, 34.8], [5.83, 19.1, 34.73], [2.29, 18.97, 34.33], [0.36, 17.3, 34.19], [4.31, 17.27, 33.29], [6.48, 20.98, 32.59], [1.65, 17.29, 32.0], [1.71, 19.99, 32.18], [5.11, 19.06, 31.85], [3.63, 20.64, 30.69], [5.98, 17.19, 30.51], [4.01, 15.32, 45.15], [5.83, 13.73, 44.81], [2.34, 13.75, 44.41], [0.55, 12.08, 44.55], [4.29, 11.85, 43.59], [6.58, 15.66, 43.1], [1.7, 12.05, 42.22], [1.69, 14.69, 42.23], [5.24, 13.72, 42.28], [3.9, 15.57, 41.38], [6.15, 11.96, 40.88], [2.95, 12.07, 39.99], [1.13, 13.72, 39.91], [4.62, 13.77, 39.43], [6.47, 15.4, 39.37], [2.64, 15.55, 38.45], [0.38, 11.86, 37.95], [5.24, 15.43, 37.09], [5.25, 12.82, 37.1], [1.72, 13.74, 37.12], [3.06, 11.9, 36.23], [0.78, 15.54, 35.77], [4.0, 15.42, 34.82], [5.81, 13.77, 34.82], [2.29, 13.71, 34.37], [0.37, 12.04, 34.28], [4.4, 12.02, 33.18], [6.44, 15.45, 32.71], [1.7, 12.07, 32.14], [1.69, 14.65, 32.21], [5.25, 13.61, 31.55], [3.8, 15.65, 31.22], [6.0, 11.56, 30.14], [4.01, 10.04, 45.15], [5.83, 8.45, 44.81], [2.34, 8.46, 44.41], [0.55, 6.8, 44.55], [4.29, 6.57, 43.59], [6.58, 10.38, 43.1], [1.7, 6.77, 42.22], [1.69, 9.41, 42.23], [5.24, 8.43, 42.28], [3.9, 10.29, 41.38], [6.15, 6.68, 40.88], [2.95, 6.79, 39.99], [1.13, 8.44, 39.91], [4.62, 8.48, 39.43], [6.47, 10.12, 39.37], [2.64, 10.27, 38.45], [0.38, 6.58, 37.95], [5.24, 10.15, 37.09], [5.25, 7.54, 37.1], [1.72, 8.46, 37.12], [3.06, 6.62, 36.23], [0.8, 10.23, 35.79], [4.05, 10.19, 34.79], [5.84, 8.5, 34.77], [2.36, 8.43, 34.36], [0.45, 6.78, 34.23], [4.36, 6.76, 33.2], [6.48, 10.3, 32.71], [1.64, 6.8, 31.99], [1.67, 9.38, 32.24], [5.26, 8.44, 31.68], [3.71, 10.32, 31.11], [6.19, 6.39, 30.61]], "relaxed_positions_A": [[4.35, 6.11, 6.69], [6.22, 2.59, 6.69], [6.91, 21.1, 7.77], [3.66, 3.49, 7.77], [2.73, 0.72, 8.22], [0.8, 4.24, 8.22], [4.34, 4.35, 10.35], [6.22, 0.83, 10.36], [0.04, 3.55, 11.04], [3.48, 0.03, 11.04], [2.72, 2.72, 11.88], [0.8, 6.25, 11.88], [4.32, 6.25, 13.81], [6.25, 2.72, 13.81], [0.0, 0.0, 14.6], [3.52, 3.52, 14.6], [2.72, 0.8, 15.4], [0.8, 4.32, 15.4], [4.32, 4.32, 17.33], [6.25, 0.8, 17.33], [0.0, 3.52, 18.12], [3.52, 0.0, 18.12], [2.72, 2.72, 18.92], [0.8, 6.25, 18.92], [4.32, 6.25, 20.85], [6.25, 2.72, 20.85], [0.0, 0.0, 21.65], [3.52, 3.52, 21.65], [2.72, 0.8, 22.44], [0.8, 4.32, 22.44], [4.32, 4.32, 24.37], [6.25, 0.8, 24.37], [7.02, 3.49, 25.16], [3.55, 21.1, 25.24], [2.69, 2.73, 25.96], [0.81, 6.22, 25.92], [4.3, 6.24, 27.83], [6.0, 2.68, 27.91], [6.94, 20.98, 28.66], [3.42, 3.69, 28.64], [2.18, 1.28, 29.56], [0.54, 4.58, 29.4], [4.35, 13.15, 6.69], [6.22, 9.63, 6.69], [6.91, 7.02, 7.77], [3.66, 10.53, 7.77], [2.73, 7.76, 8.22], [0.8, 11.29, 8.22], [4.34, 11.39, 10.35], [6.22, 7.88, 10.36], [0.04, 10.59, 11.04], [3.48, 7.07, 11.04], [2.72, 9.77, 11.88], [0.8, 13.29, 11.88], [4.32, 13.29, 13.81], [6.25, 9.77, 13.81], [0.0, 7.04, 14.6], [3.52, 10.56, 14.6], [2.72, 7.84, 15.4], [0.8, 11.36, 15.4], [4.32, 11.36, 17.33], [6.25, 7.84, 17.33], [0.0, 10.56, 18.12], [3.52, 7.04, 18.12], [2.72, 9.77, 18.92], [0.8, 13.29, 18.92], [4.32, 13.29, 20.85], [6.25, 9.77, 20.85], [0.0, 7.04, 21.65], [3.52, 10.56, 21.65], [2.72, 7.84, 22.44], [0.8, 11.36, 22.44], [4.32, 11.36, 24.37], [6.25, 7.84, 24.37], [7.0, 10.59, 25.19], [3.53, 7.03, 25.12], [2.68, 9.73, 25.88], [0.8, 13.26, 25.95], [4.35, 13.24, 27.72], [6.38, 9.93, 28.01], [7.02, 7.3, 28.39], [3.73, 10.43, 28.41], [2.61, 7.55, 29.71], [1.6, 11.73, 29.72], [4.35, 20.19, 6.69], [6.22, 16.68, 6.69], [6.91, 14.06, 7.77], [3.66, 17.57, 7.77], [2.73, 14.8, 8.22], [0.8, 18.33, 8.22], [4.34, 18.44, 10.35], [6.22, 14.92, 10.36], [0.04, 17.64, 11.04], [3.48, 14.12, 11.04], [2.72, 16.81, 11.88], [0.8, 20.33, 11.88], [4.32, 20.33, 13.81], [6.25, 16.81, 13.81], [0.0, 14.09, 14.6], [3.52, 17.61, 14.6], [2.72, 14.88, 15.4], [0.8, 18.41, 15.4], [4.32, 18.41, 17.33], [6.25, 14.88, 17.33], [0.0, 17.61, 18.12], [3.52, 14.09, 18.12], [2.72, 16.81, 18.92], [0.8, 20.33, 18.92], [4.32, 20.33, 20.85], [6.25, 16.81, 20.85], [0.0, 14.09, 21.65], [3.52, 17.61, 21.65], [2.72, 14.88, 22.44], [0.8, 18.41, 22.44], [4.32, 18.41, 24.37], [6.25, 14.88, 24.37], [0.03, 17.61, 25.15], [3.5, 14.14, 25.12], [2.76, 16.85, 26.03], [0.82, 20.33, 25.97], [4.35, 20.23, 28.12], [6.42, 16.58, 27.94], [6.94, 13.91, 28.75], [3.86, 17.58, 28.81], [2.67, 14.99, 29.05], [1.08, 18.41, 29.6], [3.97, 4.75, 45.21], [5.79, 3.16, 44.87], [2.3, 3.18, 44.47], [0.51, 1.51, 44.61], [4.24, 1.28, 43.65], [6.54, 5.09, 43.15], [1.66, 1.48, 42.28], [1.64, 4.12, 42.29], [5.2, 3.15, 42.34], [3.86, 5.0, 41.44], [6.11, 1.39, 40.94], [2.91, 1.5, 40.05], [1.09, 3.15, 39.97], [4.58, 3.2, 39.49], [6.42, 4.83, 39.43], [2.59, 4.98, 38.51], [0.34, 1.3, 38.01], [5.19, 4.86, 37.15], [5.2, 2.25, 37.16], [1.68, 3.17, 37.18], [3.02, 1.33, 36.29], [0.78, 4.95, 35.81], [4.03, 4.92, 34.85], [5.79, 3.2, 34.84], [2.34, 3.18, 34.42], [0.39, 1.48, 34.28], [4.33, 1.46, 33.26], [6.49, 4.93, 32.89], [1.78, 1.46, 32.18], [1.75, 4.07, 32.23], [5.06, 3.24, 31.76], [3.68, 5.18, 30.99], [6.8, 2.02, 30.43], [3.97, 20.6, 45.21], [5.79, 19.01, 44.87], [2.3, 19.02, 44.47], [0.51, 17.36, 44.61], [4.24, 17.13, 43.65], [6.54, 20.94, 43.15], [1.66, 17.33, 42.28], [1.64, 19.97, 42.29], [5.2, 18.99, 42.34], [3.86, 20.85, 41.44], [6.11, 17.24, 40.94], [2.91, 17.35, 40.05], [1.09, 19.0, 39.97], [4.58, 19.04, 39.49], [6.42, 20.68, 39.43], [2.59, 20.83, 38.51], [0.34, 17.14, 38.01], [5.19, 20.71, 37.15], [5.2, 18.1, 37.16], [1.68, 19.01, 37.18], [3.02, 17.18, 36.29], [0.77, 20.8, 35.81], [3.98, 20.74, 34.84], [5.81, 19.13, 34.75], [2.28, 18.97, 34.39], [0.34, 17.32, 34.24], [4.33, 17.28, 33.33], [6.45, 20.95, 32.64], [1.69, 17.32, 32.08], [1.69, 19.99, 32.23], [5.12, 19.02, 31.83], [3.59, 20.58, 30.69], [6.04, 17.16, 30.52], [3.97, 15.31, 45.21], [5.79, 13.72, 44.87], [2.3, 13.74, 44.47], [0.51, 12.08, 44.61], [4.24, 11.85, 43.65], [6.54, 15.66, 43.15], [1.66, 12.05, 42.28], [1.64, 14.68, 42.29], [5.2, 13.71, 42.34], [3.86, 15.57, 41.44], [6.11, 11.96, 40.94], [2.91, 12.07, 40.05], [1.09, 13.72, 39.97], [4.58, 13.76, 39.49], [6.42, 15.39, 39.43], [2.59, 15.55, 38.51], [0.34, 11.86, 38.01], [5.19, 15.43, 37.15], [5.2, 12.82, 37.16], [1.68, 13.73, 37.18], [3.02, 11.9, 36.29], [0.75, 15.53, 35.81], [3.99, 15.44, 34.86], [5.76, 13.78, 34.82], [2.29, 13.72, 34.44], [0.35, 12.05, 34.36], [4.38, 12.01, 33.17], [6.47, 15.45, 32.75], [1.68, 12.08, 32.23], [1.71, 14.66, 32.25], [5.31, 13.6, 31.55], [3.84, 15.65, 31.25], [6.06, 11.56, 30.18], [3.97, 10.03, 45.21], [5.79, 8.44, 44.87], [2.3, 8.46, 44.47], [0.51, 6.79, 44.61], [4.24, 6.57, 43.65], [6.54, 10.37, 43.15], [1.66, 6.76, 42.28], [1.64, 9.4, 42.29], [5.2, 8.43, 42.34], [3.86, 10.28, 41.44], [6.11, 6.68, 40.94], [2.91, 6.79, 40.05], [1.09, 8.44, 39.97], [4.58, 8.48, 39.49], [6.42, 10.11, 39.43], [2.59, 10.26, 38.51], [0.34, 6.58, 38.01], [5.19, 10.15, 37.15], [5.2, 7.54, 37.16], [1.68, 8.45, 37.18], [3.02, 6.61, 36.29], [0.77, 10.22, 35.84], [4.01, 10.21, 34.82], [5.8, 8.53, 34.81], [2.34, 8.41, 34.42], [0.4, 6.79, 34.31], [4.39, 6.75, 33.25], [6.47, 10.31, 32.77], [1.61, 6.77, 32.08], [1.63, 9.34, 32.3], [5.24, 8.49, 31.72], [3.63, 10.3, 31.06], [6.15, 6.43, 30.66]], "largest_force_eV_per_A": 0.026}, "notes_on_the_results": {"warnings": ["Alone, the slab of Pd₇Se₄ has rearranged, moving an atom of Pd by 2.7 Å. Its bare levels are that slab's, and the work is measured against it.", "The joined cell is the search's own, and wasn't started again from the lower bare film, so it may not be the lowest. A lower one would have a higher work, and could have another line-up and dipole.", "The comparison with measurements had each search's own bare slabs and joined cell, so it doesn't test a work that is found this way."]}, "run_times": ["structure search with the learned potential PET-MAD and D3 (258 atoms): 659 s on 16 vCPUs (AMD EPYC).", "r²SCAN+rVV10 potentials and edges of a bulk crystal in our DFT code (12 atoms): 6 s on 16 vCPUs (AMD EPYC).", "HSE06 band edges of a bulk crystal in our DFT code (12 atoms): 18 s on 16 vCPUs (AMD EPYC).", "r²SCAN+rVV10 relaxation of a slab in our DFT code, 4 runs (126 to 258 atoms): 365 to 2,309 s each on 16 vCPUs (AMD EPYC, Intel Xeon).", "r²SCAN+rVV10 single point of a slab in our DFT code, 2 runs (258 atoms): 577 to 737 s each on 60 vCPUs (Intel Xeon).", "r²SCAN+rVV10 single point of a slab in our DFT code, 3 runs (126 to 132 atoms): 231 to 278 s each on 16 vCPUs (AMD EPYC).", "r²SCAN+rVV10 relaxation of a slab in our DFT code (258 atoms): 948 s on 60 vCPUs (Intel Xeon).", "r²SCAN+rVV10 relaxation of a slab in our DFT code, with no result as it stopped with an error, 2 runs: 344 to 449 s each on 16 vCPUs (AMD EPYC).", "r²SCAN+rVV10 relaxation of the film that starts from the table's slab in our DFT code (132 atoms): 218 s on 16 vCPUs (Intel Xeon).", "r²SCAN+rVV10 single point of the film that starts from the table's slab in our DFT code (132 atoms): 761 s on 16 vCPUs (Intel Xeon).", "HSE06 band edges of MgTe₂, at listed points and over the zone, in our DFT code (12 atoms): 14 s on 16 vCPUs (AMD EPYC)."]}